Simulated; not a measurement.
{"material": "P-6m2 WN(10-10) on Pnma YAlO₃(100)", "family": "metals on semiconductors and insulators", "design": {"substrate": "YAlO3", "film": "WN", "fit": 1}, "method": "One abrupt interface between two stoichiometric slabs in vacuum, at 0 K, with the film strained to the substrate. Indices are on the axes of each space group's standard setting. Each crystal was relaxed beforehand in r²SCAN+rVV10 in VASP. The learned potential PET-MAD ranked its faces and endings, and with D3 chose the arrangement, and but for magnetic metals and some other magnets set the film's thinning and inner displacements and each slab's far face, which DFT holds as they are. r²SCAN+rVV10 in our DFT code (PAW, 480 eV, dipole correction) relaxed up to 6 Å on each side of the interface, and the same atoms of each slab alone, for up to three pairs of endings. The values are those of the pair with the highest work of separation less the cost of its two cuts, which is the potential's less what the bare slabs gain in DFT. Band edges are those of the unstrained bulk crystals in HSE06, plus any spin–orbit shift from r²SCAN in VASP, lined up by the atoms' potentials in each slab's middle, and followed to the interface along any field there.", "check_against_measurements": {"summary": "The barriers were compared with published measurements on 249 pairs, whatever face was measured and with a pair's two barriers related by its measured gap, and were 0.45 eV off for electrons and 0.53 for holes (root mean square), with the largest misses on wide gaps. Their differences between two substrates under one metal beat predicting none, though for electrons only narrowly without the gaps of over 5 eV, but those between two metals on one substrate didn't: they were 0.44 eV off against 0.38, though 70% of those measured at 0.2 eV or more had the right sign. The works were compared with those of 62 pairs, mostly from liquid drops on ceramics or glass and then raised by 28% (the median by which the solid metals' calculated surface energies exceed their liquids' measured surface tensions), and were 0.76 J/m² too high on average, most of all on nitrides, SiC and diamond, and their differences were worse than predicting none (1.04 against 0.54 J/m²). The dipole is unchecked. Where two metals' barriers were calculated to differ by 0.65 eV or more, the measured difference was typically a third of that, so a ranking of metals is the calculation's, and may not hold in real contacts. The 25 electron barriers that were calculated at 0.6 eV or less, with 1.5 eV or more for holes, were 0.5 eV too low on average. About a fifth of the library was added after this comparison: most of its magnets, ordered alloys and semimetals, every crystal of over 24 atoms, and those with Pr, Nd or a noble gas. Eleven electron barriers with those metals, seven of them Cr's, were then 0.77 eV off, or 0.43 without Cr on BN, which was 2.2 eV too low. Three more were stopped unfinished.", "properties": {"electron barrier": {"bar": "missed, with an error in a change of substrate of 0.63 eV, against a bar of 0.40 and 1.31 for predicting no change", "least_change_taken_as_resolved": "0.65 eV"}, "hole barrier": {"bar": "missed, with an error in a change of substrate of 0.80 eV, against a bar of 0.40 and 1.71 for predicting no change", "least_change_taken_as_resolved": "0.8 eV"}}, "failed": {"a barrier's change between two metals on one substrate": "an error of 0.44 eV, against a bar of 0.40 and 0.38 for predicting no change", "work of separation": "an error in a change of 1.04 J/m², against a bar of 0.45 and 0.54 for predicting no change"}}, "known_limit": "Against measurements of liquid metals on crystals with a gap, this method's works of separation did worse than predicting no change. They are those of ideal, clean faces, and can be many times the measured ones, above all on diamond, SiC and nitrides.", "warnings": ["Nothing tests how far the two crystals would react in time, or whether this interface could be grown. Other faces, endings or oxygen contents can give very different values."], "caution": "Some of these results are doubtful; see the notes after them.", "substrate": {"formula": "YAlO3", "space_group": "Pnma", "lattice_lengths_A": [5.308, 7.359, 5.168], "face": "(100)", "cells_in_the_ending": 1, "outer_planes_before_relaxing": "O₂, YAl₂O at 1.0 Å, YO at 1.3 Å, O₂ at 2.2 Å", "on_the_relaxed_bare_face": "each element's outermost atom lies at a depth of 0.0 Å for O, 0.6 Å for Y and 1.0 Å for Al", "hse06_gap_eV": 7.36, "r2scan_rvv10_gap_without_spin_orbit_coupling_eV": 6.24, "spin_orbit_coupling_included": true, "bare_ionisation_energy_eV": 7.95, "bare_electron_affinity_eV": 0.59}, "film": {"formula": "WN", "space_group": "P-6m2", "lattice_lengths_A": [2.845, 2.845, 2.888], "face": "(10-10)", "cells_in_the_ending": 1, "outer_planes_before_relaxing": "N, W at 0.8 Å, N at 2.5 Å", "on_the_relaxed_bare_face": "each element's outermost atom lies at a depth of 0.0 Å for N and 0.7 Å for W", "note": "The lattice lengths are the unstrained crystal's, and the bare levels the strained film's.", "bare_work_function_eV": 5.27}, "fit": "9 cells of WN(10-10) on 2 of YAlO₃(100), with [1-21-1] along [01-1], in 76.1 Å² and 230 atoms; the film is strained by +3.8% and −0.9% in the plane and −0.9% along its normal", "values": {"electron_barrier_eV": 3.24, "hole_barrier_eV": 4.11, "work_of_separation_J_per_m2": 1.59, "shortest_distance_across_A": 1.98, "interface_dipole_eV": 1.44}, "standard_errors": {}, "definitions": {"electron_barrier_eV": "The substrate's conduction edge less the Fermi level.", "hole_barrier_eV": "The Fermi level less the substrate's valence edge.", "work_of_separation_J_per_m2": "The energy to part the interface into two relaxed slabs, with the film still strained.", "shortest_distance_across_A": "The shortest distance between an atom of the substrate and one of the film.", "interface_dipole_eV": "How far joining raises the film's levels against the substrate's, from where a common vacuum level puts them."}, "search": ["the learned potential PET-MAD, with D3's dispersion, relaxed 32 placings, and has a work of separation of 1.28 J/m² for this one", "YAlO₃ ends, before relaxing and in one cell of its face, in O₂, YAl₂O at 1.0 Å, YO at 1.3 Å, O₂ at 2.2 Å", "WN ends, before relaxing and in one cell of its face, in N, W at 0.8 Å, N at 2.5 Å"], "other_endings": [], "bonding": "shortest distance across 1.98 Å (W–O, the film's atom first); contacts within 1.17 times their covalent radii and 0.7 Å of both atoms' shortest: W–O 6.6 per nm² at 1.98–2.29 Å, N–Al 2.6 per nm² at 2.02–2.07 Å, N–Y 6.6 per nm² at 2.40–2.85 Å", "structure": {"cell_A": [[5.168, 7.359, 0.0], [-5.168, 7.359, 0.0], [0.0, 0.0, 43.2]], "symbols": "O O Y O Al Al O Y O O O O Y O Al Al O Y O O O O Y O Al Al O Y O O O O Y O Al Al O Y O O O O Y O Al Al O Y O O O O Y O Al Al O Y O O O O Y O Al Al O Y O O O O Y O Al Al O Y O O O O Y O Al Al O Y O O O O Y O Al Al O Y O O O O Y O Al Al O Y O O O O Y O Al Al O Y O O O O Y O Al Al O Y O O O O Y O Al Al O Y O O W N W N W N W N W N W N W N W N W N W N W N W N W N W N W N W N W N W N W N W N W N W N W N W N W N W N W N W N W N W N W N W N W N W N W N W N W N W N W N W N W N W N W N W N W N", "substrate_atoms": 140, "positions_from_the_learned_potential_A": [[-1.65, 10.92, 6.87], [-1.65, 7.48, 6.87], [2.73, 5.52, 7.53], [0.43, 1.84, 7.59], [5.05, 7.45, 7.87], [-0.12, 3.59, 7.87], [-0.22, 12.88, 7.8], [-2.55, 9.2, 7.95], [1.5, 3.98, 8.83], [1.5, 7.06, 8.83], [-1.04, 10.73, 9.43], [-1.04, 7.66, 9.43], [0.12, 5.52, 10.14], [-3.02, 9.2, 10.32], [-2.59, 7.38, 10.43], [-2.59, 11.02, 10.43], [3.01, 5.52, 10.51], [-0.05, 9.2, 10.76], [1.08, 4.01, 11.55], [1.08, 7.03, 11.55], [-1.52, 10.72, 12.01], [-1.52, 7.68, 12.01], [2.52, 5.52, 12.83], [0.43, 1.84, 13.0], [0.0, 0.0, 13.11], [0.0, 3.68, 13.11], [-0.43, 12.88, 13.22], [-2.52, 9.2, 13.39], [1.52, 4.0, 14.21], [1.52, 7.04, 14.21], [-1.07, 10.72, 14.67], [-1.07, 7.68, 14.67], [0.06, 5.52, 15.49], [-3.01, 9.2, 15.65], [-2.58, 7.36, 15.76], [2.58, 3.68, 15.76], [3.01, 5.52, 15.88], [-0.06, 9.2, 16.04], [1.07, 4.0, 16.86], [1.07, 7.04, 16.86], [-1.52, 10.72, 17.32], [-1.52, 7.68, 17.32], [2.52, 5.52, 18.14], [0.43, 1.84, 18.31], [0.0, 0.0, 18.42], [0.0, 3.68, 18.42], [-0.43, 12.88, 18.53], [-2.52, 9.2, 18.69], [1.49, 4.04, 19.56], [1.51, 7.04, 19.49], [-1.1, 10.72, 19.91], [-1.08, 7.69, 19.94], [0.02, 5.53, 20.85], [-3.01, 9.24, 21.04], [-2.59, 7.32, 21.06], [2.61, 3.75, 21.05], [3.05, 5.59, 21.15], [-0.08, 9.24, 21.33], [1.19, 4.08, 22.32], [1.09, 7.13, 22.14], [-1.32, 10.88, 22.44], [-1.48, 7.63, 22.49], [2.77, 5.64, 23.47], [0.47, 1.99, 23.69], [-4.91, 7.47, 23.93], [-0.06, 3.75, 23.66], [-0.02, 12.96, 24.19], [-2.5, 9.31, 23.66], [-2.05, 11.25, 24.64], [1.35, 6.85, 24.57], [-1.65, 3.56, 6.87], [3.52, 7.48, 6.87], [-2.44, 5.52, 7.53], [0.43, 9.2, 7.59], [-0.12, 7.45, 7.87], [-0.12, 10.95, 7.87], [-0.22, 5.52, 7.8], [2.62, 9.2, 7.95], [1.5, 11.33, 8.83], [-3.67, 7.06, 8.83], [-1.04, 3.37, 9.43], [4.13, 7.66, 9.43], [0.12, 12.88, 10.14], [2.15, 9.2, 10.32], [2.58, 7.38, 10.43], [2.58, 11.02, 10.43], [-2.16, 5.52, 10.51], [-0.05, 1.84, 10.76], [1.08, 11.36, 11.55], [-4.09, 7.03, 11.55], [-1.52, 3.36, 12.01], [3.65, 7.68, 12.01], [-2.64, 5.52, 12.83], [0.43, 9.2, 13.0], [0.0, 7.36, 13.11], [-0.0, 11.04, 13.11], [-0.43, 5.52, 13.22], [2.64, 9.2, 13.39], [1.52, 11.36, 14.21], [-3.65, 7.04, 14.21], [-1.07, 3.36, 14.67], [4.1, 7.68, 14.67], [0.06, 12.88, 15.49], [2.15, 9.2, 15.65], [2.58, 7.36, 15.76], [2.58, 11.04, 15.76], [-2.15, 5.52, 15.88], [-0.06, 1.84, 16.04], [1.07, 11.36, 16.86], [-4.1, 7.04, 16.86], [-1.52, 3.36, 17.32], [3.65, 7.68, 17.32], [-2.64, 5.52, 18.14], [0.43, 9.2, 18.31], [0.0, 7.36, 18.42], [-0.0, 11.04, 18.42], [-0.43, 5.52, 18.53], [2.64, 9.2, 18.69], [1.52, 11.32, 19.51], [-3.66, 7.05, 19.52], [-1.05, 3.33, 19.99], [4.09, 7.69, 20.0], [0.11, 12.83, 20.8], [2.19, 9.16, 21.02], [2.54, 7.33, 20.98], [-2.56, 3.66, 21.08], [-2.19, 5.48, 21.13], [-0.09, 1.78, 21.4], [1.11, 11.3, 22.15], [-4.11, 7.06, 22.17], [-1.49, 3.23, 22.63], [3.8, 7.62, 22.91], [-2.82, 5.39, 23.52], [0.01, 9.12, 23.73], [-0.15, 7.18, 23.66], [-0.11, 11.04, 24.01], [-0.63, 5.43, 23.66], [2.3, 9.02, 23.82], [1.68, 10.9, 24.58], [-3.11, 7.35, 24.55], [-2.82, 7.39, 36.33], [-3.11, 5.34, 35.65], [-3.97, 6.57, 34.0], [0.91, 11.88, 33.16], [-2.82, 7.38, 31.55], [-3.11, 5.34, 30.73], [-3.97, 6.54, 29.08], [0.94, 11.86, 28.32], [-2.82, 7.36, 26.58], [-3.0, 5.35, 26.04], [-1.1, 4.93, 36.33], [-1.39, 2.89, 35.65], [-2.24, 4.11, 34.0], [2.63, 9.43, 33.16], [-1.1, 4.93, 31.55], [-1.39, 2.89, 30.73], [-2.22, 4.16, 29.11], [2.61, 9.51, 28.37], [-1.07, 4.93, 26.71], [-1.33, 2.85, 25.94], [0.62, 2.48, 36.33], [-4.83, 7.79, 35.65], [-0.52, 1.66, 34.0], [4.36, 6.98, 33.16], [0.62, 2.48, 31.55], [-4.83, 7.79, 30.73], [-0.54, 1.66, 29.12], [4.4, 6.88, 28.32], [0.61, 2.44, 26.71], [0.14, 0.45, 25.94], [0.05, 13.11, 36.33], [-0.24, 11.06, 35.65], [-1.1, 12.29, 34.0], [-1.39, 10.25, 33.16], [0.05, 13.11, 31.55], [-0.24, 11.06, 30.73], [-1.08, 12.28, 29.08], [-1.47, 10.33, 28.32], [0.02, 13.1, 26.61], [-0.21, 10.99, 26.06], [1.77, 10.66, 36.33], [1.49, 8.61, 35.65], [0.63, 9.84, 34.0], [0.34, 7.79, 33.16], [1.77, 10.65, 31.55], [1.48, 8.61, 30.73], [0.61, 9.8, 29.11], [0.41, 7.71, 28.32], [1.79, 10.7, 26.64], [1.54, 8.69, 26.09], [3.5, 8.21, 36.33], [3.21, 6.16, 35.65], [2.35, 7.38, 34.0], [2.06, 5.34, 33.16], [3.5, 8.2, 31.55], [3.21, 6.16, 30.73], [2.38, 7.37, 29.11], [2.04, 5.33, 28.29], [3.46, 8.22, 26.79], [3.24, 6.18, 26.01], [-0.52, 9.02, 36.33], [-0.81, 6.98, 35.65], [-1.67, 8.2, 34.0], [-1.96, 6.16, 33.16], [-0.52, 9.02, 31.55], [-0.81, 6.97, 30.73], [-1.64, 8.24, 29.11], [-1.96, 6.22, 28.33], [-0.52, 9.01, 26.78], [-0.81, 7.06, 25.93], [1.2, 6.57, 36.33], [0.91, 4.52, 35.65], [0.05, 5.75, 34.0], [-0.24, 3.7, 33.16], [1.2, 6.57, 31.55], [0.91, 4.52, 30.73], [0.03, 5.74, 29.09], [-0.24, 3.69, 28.33], [1.22, 6.59, 26.55], [0.84, 4.4, 25.87], [-2.25, 11.48, 36.33], [-2.53, 9.43, 35.65], [1.78, 3.3, 34.0], [-3.68, 8.61, 33.16], [-2.25, 11.47, 31.55], [-2.54, 9.43, 30.73], [1.74, 3.28, 29.1], [-3.65, 8.53, 28.31], [-2.28, 11.45, 26.59], [-2.54, 9.37, 26.05]], "relaxed_positions_A": [[-1.65, 10.92, 6.87], [-1.65, 7.48, 6.87], [2.73, 5.52, 7.53], [0.43, 1.84, 7.59], [5.05, 7.45, 7.87], [-0.12, 3.59, 7.87], [-0.22, 12.88, 7.8], [-2.55, 9.2, 7.95], [1.5, 3.98, 8.83], [1.5, 7.06, 8.83], [-1.04, 10.73, 9.43], [-1.04, 7.66, 9.43], [0.12, 5.52, 10.14], [-3.02, 9.2, 10.32], [-2.59, 7.38, 10.43], [-2.59, 11.02, 10.43], [3.01, 5.52, 10.51], [-0.05, 9.2, 10.76], [1.08, 4.01, 11.55], [1.08, 7.03, 11.55], [-1.52, 10.72, 12.01], [-1.52, 7.68, 12.01], [2.52, 5.52, 12.83], [0.43, 1.84, 13.0], [0.0, 0.0, 13.11], [0.0, 3.68, 13.11], [-0.43, 12.88, 13.22], [-2.52, 9.2, 13.39], [1.52, 4.0, 14.21], [1.52, 7.04, 14.21], [-1.07, 10.72, 14.67], [-1.07, 7.68, 14.67], [0.06, 5.52, 15.49], [-3.01, 9.2, 15.65], [-2.58, 7.36, 15.76], [2.58, 3.68, 15.76], [3.01, 5.52, 15.88], [-0.06, 9.2, 16.04], [1.07, 4.0, 16.86], [1.07, 7.04, 16.86], [-1.52, 10.72, 17.32], [-1.52, 7.68, 17.32], [2.52, 5.52, 18.14], [0.43, 1.84, 18.31], [0.0, 0.0, 18.42], [0.0, 3.68, 18.42], [-0.43, 12.88, 18.53], [-2.52, 9.2, 18.69], [1.5, 4.03, 19.56], [1.51, 7.05, 19.48], [-1.09, 10.72, 19.91], [-1.08, 7.69, 19.94], [0.01, 5.54, 20.87], [-3.01, 9.23, 21.05], [-2.59, 7.32, 21.06], [2.61, 3.75, 21.05], [3.04, 5.59, 21.14], [-0.07, 9.24, 21.34], [1.19, 4.08, 22.31], [1.11, 7.13, 22.15], [-1.32, 10.89, 22.43], [-1.47, 7.63, 22.49], [2.76, 5.63, 23.46], [0.48, 1.99, 23.68], [-4.9, 7.47, 23.93], [-0.05, 3.75, 23.68], [-0.0, 12.94, 24.27], [-2.5, 9.3, 23.64], [-2.06, 11.24, 24.63], [1.37, 6.87, 24.57], [-1.65, 3.56, 6.87], [3.52, 7.48, 6.87], [-2.44, 5.52, 7.53], [0.43, 9.2, 7.59], [-0.12, 7.45, 7.87], [-0.12, 10.95, 7.87], [-0.22, 5.52, 7.8], [2.62, 9.2, 7.95], [1.5, 11.33, 8.83], [-3.67, 7.06, 8.83], [-1.04, 3.37, 9.43], [4.13, 7.66, 9.43], [0.12, 12.88, 10.14], [2.15, 9.2, 10.32], [2.58, 7.38, 10.43], [2.58, 11.02, 10.43], [-2.16, 5.52, 10.51], [-0.05, 1.84, 10.76], [1.08, 11.36, 11.55], [-4.09, 7.03, 11.55], [-1.52, 3.36, 12.01], [3.65, 7.68, 12.01], [-2.64, 5.52, 12.83], [0.43, 9.2, 13.0], [0.0, 7.36, 13.11], [0.0, 11.04, 13.11], [-0.43, 5.52, 13.22], [2.64, 9.2, 13.39], [1.52, 11.36, 14.21], [-3.65, 7.04, 14.21], [-1.07, 3.36, 14.67], [4.1, 7.68, 14.67], [0.06, 12.88, 15.49], [2.15, 9.2, 15.65], [2.58, 7.36, 15.76], [2.58, 11.04, 15.76], [-2.15, 5.52, 15.88], [-0.06, 1.84, 16.04], [1.07, 11.36, 16.86], [-4.1, 7.04, 16.86], [-1.52, 3.36, 17.32], [3.65, 7.68, 17.32], [-2.64, 5.52, 18.14], [0.43, 9.2, 18.31], [0.0, 7.36, 18.42], [0.0, 11.04, 18.42], [-0.43, 5.52, 18.53], [2.64, 9.2, 18.69], [1.52, 11.32, 19.51], [-3.66, 7.05, 19.52], [-1.05, 3.33, 19.99], [4.09, 7.69, 20.0], [0.11, 12.82, 20.8], [2.2, 9.16, 21.02], [2.54, 7.33, 20.97], [-2.55, 3.66, 21.08], [-2.19, 5.48, 21.13], [-0.09, 1.79, 21.41], [1.11, 11.3, 22.15], [-4.11, 7.05, 22.18], [-1.49, 3.24, 22.63], [3.82, 7.6, 22.94], [-2.81, 5.38, 23.52], [0.02, 9.13, 23.72], [-0.16, 7.19, 23.69], [-0.1, 11.02, 24.01], [-0.62, 5.44, 23.64], [2.32, 9.01, 23.83], [1.67, 10.89, 24.59], [-3.12, 7.35, 24.55], [-2.8, 7.34, 36.34], [-3.09, 5.29, 35.66], [-3.95, 6.52, 34.01], [0.93, 11.83, 33.17], [-2.8, 7.33, 31.55], [-3.09, 5.29, 30.74], [-3.99, 6.58, 29.09], [0.88, 11.92, 28.28], [-2.8, 7.35, 26.58], [-2.97, 5.36, 26.05], [-1.08, 4.88, 36.34], [-1.37, 2.84, 35.66], [-2.22, 4.06, 34.01], [2.65, 9.38, 33.17], [-1.08, 4.88, 31.55], [-1.37, 2.84, 30.74], [-2.27, 4.27, 29.07], [2.6, 9.72, 28.35], [-1.05, 4.93, 26.71], [-1.33, 2.86, 25.92], [0.64, 2.43, 36.34], [-4.81, 7.74, 35.66], [-0.5, 1.61, 34.01], [4.38, 6.93, 33.17], [0.64, 2.43, 31.55], [-4.81, 7.74, 30.74], [-0.64, 1.75, 29.09], [4.43, 6.76, 28.3], [0.62, 2.42, 26.74], [0.08, 0.42, 25.93], [0.07, 13.06, 36.34], [-0.22, 11.01, 35.66], [-1.08, 12.24, 34.01], [-1.37, 10.2, 33.17], [0.07, 13.06, 31.55], [-0.22, 11.01, 30.74], [-1.06, 12.18, 29.09], [-1.57, 10.34, 28.29], [0.01, 13.07, 26.56], [-0.23, 10.95, 26.07], [1.79, 10.61, 36.34], [1.51, 8.56, 35.66], [0.65, 9.79, 34.01], [0.36, 7.74, 33.17], [1.79, 10.6, 31.55], [1.5, 8.56, 30.74], [0.71, 9.69, 29.14], [0.49, 7.66, 28.3], [1.79, 10.72, 26.64], [1.57, 8.71, 26.11], [3.52, 8.16, 36.34], [3.23, 6.11, 35.66], [2.37, 7.33, 34.01], [2.08, 5.29, 33.17], [3.52, 8.15, 31.55], [3.23, 6.11, 30.74], [2.44, 7.17, 29.1], [2.03, 5.25, 28.28], [3.47, 8.23, 26.83], [3.22, 6.12, 26.03], [-0.5, 8.97, 36.34], [-0.79, 6.93, 35.66], [-1.65, 8.15, 34.01], [-1.94, 6.11, 33.17], [-0.5, 8.97, 31.55], [-0.79, 6.92, 30.74], [-1.67, 8.28, 29.07], [-1.96, 6.3, 28.32], [-0.51, 9.02, 26.82], [-0.77, 7.16, 25.88], [1.22, 6.52, 36.34], [0.93, 4.47, 35.66], [0.07, 5.7, 34.01], [-0.22, 3.66, 33.17], [1.22, 6.52, 31.55], [0.93, 4.47, 30.74], [-0.01, 5.75, 29.09], [-0.28, 3.73, 28.36], [1.23, 6.58, 26.54], [0.82, 4.39, 25.84], [-2.23, 11.43, 36.34], [-2.51, 9.38, 35.66], [1.8, 3.25, 34.01], [-3.66, 8.56, 33.17], [-2.23, 11.42, 31.55], [-2.52, 9.38, 30.74], [1.68, 3.27, 29.08], [-3.62, 8.43, 28.26], [-2.3, 11.42, 26.58], [-2.57, 9.35, 26.04]], "largest_force_eV_per_A": 0.069}, "notes_on_the_results": {"warnings": ["The joined cell has rearranged, moving an atom of O in YAlO₃ by 1.6 Å, and another search could end elsewhere."]}, "run_times": ["structure search with the learned potential PET-MAD and D3 (230 atoms): 561 s on 16 vCPUs (AMD EPYC).", "r²SCAN+rVV10 potentials and edges of a bulk crystal in our DFT code (20 atoms): 11 s on 16 vCPUs (AMD EPYC).", "HSE06 band edges of a bulk crystal in our DFT code (20 atoms): 8 s on 16 vCPUs (AMD EPYC).", "r²SCAN+rVV10 relaxation of a slab in our DFT code, 3 runs (90 to 230 atoms): 82 to 750 s each on 16 vCPUs (AMD EPYC, Intel Xeon).", "r²SCAN+rVV10 single point of a slab in our DFT code (230 atoms): 220 s on 60 vCPUs (AMD EPYC).", "r²SCAN+rVV10 single point of a slab in our DFT code, 2 runs (90 to 140 atoms): 68 to 110 s each on 16 vCPUs (AMD EPYC)."]}